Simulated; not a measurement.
{"formula": "NiRuSi", "space_group": "Pnma", "property": "plasma frequency and Fermi velocity", "method": {"name": "r²SCAN", "program": "The DFT code and BoltzTraP2 26.3.1", "known_error": "In our tests on 28 metals, its plasma frequencies missed the measured ones by 13% in the median and were mostly too high, most of all in the magnets Fe and FeSn, at 1.7 and 2.6 times the measured."}, "notes": ["BoltzTraP2 interpolated the bands from 620 irreducible k-points. The sums over the Fermi surface are at 300 K, without spin–orbit coupling. The plasma frequency is Drude's, unscreened. All electrons are taken to have one mean free path λ, which isn't calculated. Correlations that make electrons heavier are left out."], "structure": {"cell": {"a": 5.503, "b": 3.707, "c": 6.962}, "sites": [["Ni", "4c", 0.1523, 0.25, 0.0618], ["Ru", "4c", 0.0274, 0.25, 0.6886], ["Si", "4c", 0.2473, 0.25, 0.381]], "relaxed_in": "r²SCAN", "starting_structure": "a guess, made by putting other elements into another crystal's structure, and relaxing or resizing it with learned potentials"}, "values": {"plasma_frequency_eV": 2.43, "rms_fermi_velocity_1e5_m_per_s": 2.05, "resistivity_times_mean_free_path_1e-16_ohm_m2": 17.9, "lowest_plasma_frequency_eV": 2.38, "highest_plasma_frequency_eV": 2.49, "resistivity_times_mean_free_path_along_best_axis_1e-16_ohm_m2": 16.8, "resistivity_times_mean_free_path_along_worst_axis_1e-16_ohm_m2": 19.3}, "ground_state": {"method": "r²SCAN", "program": "dft", "energy_above_hull_meV_per_atom": 0, "magnetic_order": "none"}, "notes_on_the_results": {"notes": ["The plasma frequency is 2.49 eV along c, 2.43 along a and 2.38 along b, with a root mean square of 2.43. On their own k-mesh, these sums have 0.64 states per eV and atom at the Fermi level.", "The resistivity times λ is 16.8 × 10⁻¹⁶ Ω m² along c, 17.8 along a and 19.3 along b, with a harmonic mean of 17.9."]}, "run_times": {"this_property": ["r²SCAN single point with band energies, 5 runs (12 atoms, 320 k-points): from 10 s (bands at 105 k-points) to 18 s (bands at 320 k-points) on 16 vCPUs (AMD EPYC), summing to 75 s.", "BoltzTraP2, band interpolation and Boltzmann transport, 3 runs (12 atoms): from 5 s (8 bands, 105 irreducible k-points) to 7 s (9 bands, 620 irreducible k-points) on 4 vCPUs (AMD EPYC), summing to 18 s.", "Together these used 21 vCPU-minutes."]}}